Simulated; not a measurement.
{"formula": "CmZn3As3", "space_group": "R-3", "property": "a calculation that gave no result", "of": {"calculation": "an absorption spectrum", "settings": {"gap": "HSE06", "wavelength": 589, "thickness": 500}}, "method": {"name": "an absorption spectrum, for the crystal as relaxed in r²SCAN", "program": "dft"}, "notes": ["The remaining notes are on the crystal's structure and ground state.", "Nearly all the compounds of Cm from which the hull is built are copies of like elements' compounds, so a missing competing phase is likelier than usual.", "With spin–orbit coupling a gap in r²SCAN is usually too narrow, so it needn't be nearer the real one than the gap without.", "r²SCAN can choose the wrong magnetic order, or give one to a crystal that really has none."], "caution": "The crystal's structure or ground state is in some doubt; see the notes after the results.", "structure": {"cell": {"a": 7.144, "c": 20.638}, "sites": [["Cm", "6c", 0, 0, 0.1663], ["Zn", "18f", -0.0032, 0.3324, 0.2892], ["As", "18f", -0.0027, 0.3319, 0.7486]], "relaxed_in": "r²SCAN", "starting_structure": "a guess, made by putting other elements into another crystal's structure, with its cell estimated from like compounds, by learned potentials and a fit to DFT's volumes"}, "ground_state": {"method": "r²SCAN", "program": "dft", "energy_above_hull_meV_per_atom": 0, "magnetic_order": "antiferromagnetic"}, "notes_on_the_results": {"notes": ["It was stopped before it finished.", "The remaining notes are on the crystal's structure and ground state.", "The ground state's band edges weren't searched for again with spin–orbit coupling, so its gap with that may be too wide.", "At its size, the gap in r²SCAN is typically 20 to 40% too narrow, by our tests, and can be under half the real one."]}, "run_times": {"this_calculation": ["r²SCAN single point with independent-particle optics, unfinished (28 atoms, 100 k-points, 162 empty bands, spin-polarised): 5.0 h on 16 vCPUs (Intel Xeon)."]}}